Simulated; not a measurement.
{"formula": "KRaTaS4", "space_group": "P2_1/m", "property": "effective masses", "method": {"name": "r²SCAN+rVV10 without spin–orbit coupling or phonons, as the bare bands' conductivity masses, averaged over each edge's carriers at 300 K", "program": "The DFT code and BoltzTraP2 26.3.1", "known_error": "In our tests against HSE06 with spin–orbit coupling, r²SCAN's mean masses were 8% off for the electrons of 12 semiconductors and 13% off for the holes of nine, which were mostly too light."}, "notes": ["A carrier's mass is the harmonic mean over directions.", "The distance to the next band is the least at one k-point, among the states within 0.1 eV of the edge.", "Coordinates of k are in the reciprocal axes of the conventional cell.", "The remaining notes are on the crystal's structure and ground state.", "Nearly all the compounds of Ra from which the hull is built are copies of like elements' compounds, so a missing competing phase is likelier than usual.", "The gap in r²SCAN+rVV10 is typically 20 to 30% too narrow, by our tests."], "values": {"electron_mass_mₑ": 1.3, "electron_masses_by_direction_mₑ": {"along b": 0.74, "at 9° from c": 1.5, "at 9° from the normal to the bc plane": 3.9}, "electron_density_of_states_mass_mₑ": 1.6, "effective_density_of_conduction_states_at_300_K_per_cm3": 5.1e+19, "conduction_bottom_at": "Γ", "distance_to_the_next_conduction_band_eV": 0.32, "hole_mass_mₑ": 1.6, "hole_masses_by_direction_mₑ": {"along b": 0.74, "at 7° from [10−1]": 2.3, "at 6° from [101]": 13}, "hole_density_of_states_mass_mₑ": 3.8, "effective_density_of_valence_states_at_300_K_per_cm3": 1.9e+20, "valence_top_at": "near k = (0.3, 0, 0.2)", "distance_to_the_next_valence_band_eV": 0.0}, "structure": {"cell": {"a": 7.222, "b": 6.942, "c": 8.923, "beta": 107.71}, "sites": [["K", "2e", 0.203, 0.25, 0.4267], ["Ra", "2e", 0.2755, 0.25, 0.952], ["Ta", "2e", 0.7008, 0.25, 0.7821], ["S", "2e", 0.8633, 0.25, 0.0462], ["S", "2e", 0.9086, 0.25, 0.636], ["S", "4f", 0.5007, 0.0072, 0.2692]], "relaxed_in": "r²SCAN+rVV10", "starting_structure": "a guess, made by putting other elements into another crystal's structure, with its cell estimated from like compounds, by learned potentials and a fit to DFT's volumes"}, "ground_state": {"method": "r²SCAN+rVV10", "program": "dft", "energy_above_hull_meV_per_atom": 19, "magnetic_order": "none"}, "run_times": {"this_property": ["r²SCAN+rVV10 single point with band energies, 6 runs (14 atoms, 24 k-points): from 11 s (bands at 40 k-points) to 79 s (bands at 320 k-points) on 16 vCPUs (Intel Xeon), summing to 4.6 min.", "r²SCAN+rVV10 single point with band energies (14 atoms, 24 k-points, bands at 1 k-point): 44 s on 4 vCPUs (Intel Xeon).", "BoltzTraP2, band interpolation and Boltzmann transport (14 atoms, 9 bands, 565 irreducible k-points): 16 s on 4 vCPUs (AMD EPYC).", "Together these used 77 vCPU-minutes."]}}